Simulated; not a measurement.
{"formula": "SrS4O13", "space_group": "C2/c", "property": "orbital make-up of the electronic states", "method": {"name": "r²SCAN, with Löwdin's projections of the states", "program": "our DFT code", "known_error": "In our tests on 61 crystals, our DFT code and VASP agreed within 0.05 eV on a centre and 1 point on a share nine times in ten, but another choice of orbitals often changes a share by 10 to 60% of itself, and typically moves a centre by 0.1 eV, or by 0.3 for an early metal's d and 0.7 for a metal's p."}, "notes": ["Our DFT code projects the states on free atoms' orbitals, made orthogonal by Löwdin's method, and our own script averages over energy, so counts and shares are approximate.", "A shell's centre is the mean energy of the middle 80% of its filled states, over all its element's atoms, and its marks are the means around their 10% and 90% points. Its count includes its share of the bonds, so a formally empty shell has one too.", "Energies are from the valence-band top, and states are counted down to −12 eV. A shell may have gaps between its marks, so its centre is a mean and needn't be a level. Weight in a distant band can pull a mark far out, and the centre too.", "The shares of the highest filled and the lowest empty state are means over any states that are degenerate with them. Those within 0.3 eV can differ, since a flatter band nearby can outweigh that state.", "The empty d shell of Sr is projected on for the shares, and not for the counts.", "The d shell of Sr is wide enough to take in part of the neighbours' states, so its weight in the filled states can be too high.", "The remaining notes are on the crystal's structure and ground state.", "The gap in r²SCAN is typically 20 to 30% too narrow, by our tests."], "caution": "Some of these results are doubtful; see the notes after them.", "values": {"filled_shells": {"S 3p": {"electrons_per_atom": 1.3, "centre_eV": -6.17, "lower_mark_eV": -10.1, "upper_mark_eV": -3.2}, "O 2p": {"electrons_per_atom": 4.7, "centre_eV": -3.01, "lower_mark_eV": -6.8, "upper_mark_eV": -0.7}}, "shares_within_0.3_eV_of_the_valence_band_top_percent": {"O 2p": 99, "Sr 4d": 1, "the rest": 1}, "shares_within_0.3_eV_of_the_conduction_band_bottom_percent": {"O 2p": 26, "S 3p": 11, "Sr 4d": 1, "the rest": 62}, "shares_of_the_highest_filled_state_percent": {"O 2p": 99, "the rest": 1}, "shares_of_the_lowest_empty_state_percent": {"O 2p": 22, "S 3p": 7, "the rest": 70}}, "structure": {"cell": {"a": 9.079, "b": 11.556, "c": 9.392, "beta": 98.34}, "sites": [["Sr", "4e", 0, 0.1926, 0.25], ["S", "8f", 0.1006, 0.3307, 0.8845], ["S", "8f", 0.2389, 0.0534, 0.5778], ["O", "4e", 0, 0.6045, 0.25], ["O", "8f", 0.006, 0.2611, 0.9577], ["O", "8f", 0.1254, 0.0072, 0.1388], ["O", "8f", 0.1456, 0.4373, 0.9756], ["O", "8f", 0.1537, 0.3837, 0.3256], ["O", "8f", 0.1987, 0.1017, 0.4371], ["O", "8f", 0.2223, 0.2775, 0.8298]], "relaxed_in": "r²SCAN", "starting_structure": "a guess, made by putting other elements into another crystal's structure, and relaxing or resizing it with learned potentials"}, "ground_state": {"method": "r²SCAN", "program": "our DFT code", "energy_above_hull_meV_per_atom": 0, "magnetic_order": "none"}, "notes_on_the_results": {"notes": ["What a shell has below the lowest energy that is counted, as in the 2s bands of N, O and F, is left out, so its count can be short. That limit may run through a band here, so the marks and centres of S 3p may depend on it.", "The rest of the states lies in shells that aren't named, such as most elements' outer s, or in no orbital, as between the atoms. At the conduction-band bottom it is so large that the named shells are a poor description. Most metals' empty p shells aren't projected on, so their neighbours' counts and shares take in part of that weight."]}, "run_times": {"this_property": ["Our DFT code, r²SCAN single point with density of states, 2 runs (36 atoms, 48 k-points, 384-point k-mesh for the density of states): 66 to 68 s each on 16 vCPUs (AMD EPYC).", "Of these, the runs added for the analysis of the shells (methods run: r²SCAN) used 18 vCPU-minutes.", "Of these, the runs added for the analysis of the band edges (methods run: r²SCAN) used 18 vCPU-minutes.", "A calculation may also rest on runs that weren't added for it."]}}